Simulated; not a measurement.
{"series": "Single impacts of F at 25 eV on bare faces of the class: metal, along the normal, aimed at a point 0.1 Å from the highest atom of the first element in the host's formula", "what_changes": "the material or face, and with it the cell", "about": "These values are gathered from the members' own records, and the series may have further members that aren't given here. A pair of members is compared in the methods that have both. The methods disagree on it if two put it in opposite orders, each by more than any stated margin, and it's otherwise too close to tell if one is within that margin. Signs are counted likewise. A percentage is null where the mean size is within the margin. Agreement between methods doesn't show that they're right.", "quantities": [{"quantity": "the share of its energy that the projectile takes away, in %", "methods_and_checks": ["Each value is from one trajectory of a neutral atom into a slab at rest, by Born–Oppenheimer dynamics in VASP in the functional that is named. It hasn't been checked against measurements. The periodic cells are small, which can change what leaves and the damage. Such cells were tested against much larger ones with Ar, on a learned potential. Where either cell lost an atom off its top, both lost as many in about 70%. The counts of broken bonds differed by 28% of their mean. Bonds are judged by distance."], "members": [{"member": "bare Cu(111)", "note": "In r²SCAN: The F is reflected, and keeps 6.50 eV (26.0% of its energy). Nothing else leaves within 611 fs. No bond is left broken or new. Its own record lists a doubt.", "r²SCAN": 26.0}, {"member": "bare Mo(110)", "note": "In r²SCAN: The F is reflected, and keeps 11.69 eV (46.8% of its energy). Nothing else leaves within 294 fs. No bond is left broken or new.", "r²SCAN": 46.8}, {"member": "bare Ru(0001)", "note": "In r²SCAN: The F is reflected, and keeps 11.21 eV (44.9% of its energy). Nothing else leaves within 132 fs. No bond is left broken or new.", "r²SCAN": 44.9}, {"member": "bare W(110)", "note": "In r²SCAN: The F is reflected, and keeps 17.47 eV (69.9% of its energy). Nothing else leaves within 148 fs. No bond is left broken or new. Its own record lists a doubt.", "r²SCAN": 69.9}]}, {"quantity": "the projectile's greatest depth beneath the host's highest atom, in Å", "methods_and_checks": ["Each value is from one trajectory of a neutral atom into a slab at rest, by Born–Oppenheimer dynamics in VASP in the functional that is named. It hasn't been checked against measurements."], "members": [{"member": "bare Cu(111)", "note": "Its own record lists a doubt.", "r²SCAN": -1.01}, {"member": "bare Mo(110)", "r²SCAN": -1.13}, {"member": "bare Ru(0001)", "r²SCAN": -1.13}, {"member": "bare W(110)", "note": "Its own record lists a doubt.", "r²SCAN": -1.17}]}, {"quantity": "the greatest kinetic energy of any of the slab's atoms, in eV", "methods_and_checks": ["Each value is from one trajectory of a neutral atom into a slab at rest, by Born–Oppenheimer dynamics in VASP in the functional that is named. It hasn't been checked against measurements."], "members": [{"member": "bare Cu(111)", "note": "Its own record lists a doubt.", "r²SCAN": 18.31}, {"member": "bare Mo(110)", "r²SCAN": 13.35}, {"member": "bare Ru(0001)", "r²SCAN": 13.58}, {"member": "bare W(110)", "note": "Its own record lists a doubt.", "r²SCAN": 7.81}]}, {"quantity": "the potential energy at the step with the greatest force on the projectile, in eV", "methods_and_checks": ["Single points in VASP on structures from one r²SCAN trajectory for each member, counted from the slab at rest and the projectile far away. All the methods share those structures, and what an impact leaves is partly chance, so their agreement doesn't make a jump between members a trend. No such energy has been checked against a measurement."], "members": [{"member": "bare Cu(111)", "note": "Its own record lists a doubt.", "r²SCAN": 18.71, "r²SCAN+rVV10": 18.6, "PBEsol": 17.82, "RPBE": 19.42}, {"member": "bare Mo(110)", "r²SCAN": 20.87, "r²SCAN+rVV10": 20.77, "PBEsol": 20.06, "RPBE": 21.49}, {"member": "bare Ru(0001)", "r²SCAN": 20.88, "r²SCAN+rVV10": 20.75, "PBEsol": 20.04, "RPBE": 21.55}, {"member": "bare W(110)", "note": "Its own record lists a doubt.", "r²SCAN": 22.93, "r²SCAN+rVV10": 22.83, "PBEsol": 22.23, "RPBE": 23.8}], "agreement": {"margin": 0.2, "all methods": {"on_each_member's_sign": {"agree": 4, "disagree": 0}, "on_each_pair's_order": {"agree": 5, "disagree": 0, "too_close_to_tell": 1}}, "r²SCAN+rVV10 against r²SCAN": {"on_each_member's_sign": {"agree": 4, "disagree": 0}, "on_each_pair's_order": {"agree": 5, "disagree": 0, "too_close_to_tell": 1}, "mean_difference": -0.11, "mean_absolute_difference_as_percent_of_the_mean_size": 0.5, "mean_absolute_difference_in_changes_between_members_as_percent_of_their_mean_size": 0.8}, "PBEsol against r²SCAN": {"on_each_member's_sign": {"agree": 4, "disagree": 0}, "on_each_pair's_order": {"agree": 5, "disagree": 0, "too_close_to_tell": 1}, "mean_difference": -0.81, "mean_absolute_difference_as_percent_of_the_mean_size": 3.9, "mean_absolute_difference_in_changes_between_members_as_percent_of_their_mean_size": 4.7}, "RPBE against r²SCAN": {"on_each_member's_sign": {"agree": 4, "disagree": 0}, "on_each_pair's_order": {"agree": 5, "disagree": 0, "too_close_to_tell": 1}, "mean_difference": 0.718, "mean_absolute_difference_as_percent_of_the_mean_size": 3.4, "mean_absolute_difference_in_changes_between_members_as_percent_of_their_mean_size": 6.2}}}]}